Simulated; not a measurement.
{"material": "P4mm BaTiO₃(100) on R-3m MgAl₂Se₄(0001)", "family": "junctions of semiconductors and insulators", "design": {"substrate": "MgAl2Se4", "film": "BaTiO3", "fit": 1}, "method": "One abrupt interface between two stoichiometric slabs in vacuum, at 0 K, with the film strained to the substrate. Indices are on the axes of each space group's standard setting. Each crystal was relaxed beforehand in r²SCAN+rVV10 in VASP. The learned potential PET-MAD ranked its faces and endings, and with D3 chose the arrangement, and but for magnetic metals and some other magnets set the film's thinning and inner displacements and each slab's far face, which DFT holds as they are. r²SCAN+rVV10 in our DFT code (PAW, 480 eV, dipole correction) relaxed up to 6 Å on each side of the interface, and the same atoms of each slab alone, for up to three pairs of endings. The values are those of the pair with the highest work of separation less the cost of its two cuts, which is the potential's less what the bare slabs gain in DFT. Band edges are those of the unstrained bulk crystals in HSE06, plus any spin–orbit shift from r²SCAN in VASP, lined up by the atoms' potentials in each slab's middle, and followed to the interface along any field there.", "check_against_measurements": {"summary": "The valence offsets were compared with published measurements on 103 pairs, whatever face was measured, and the conduction offsets on 40, many of them derived from measured gaps. They were 0.91 and 0.93 eV off (root mean square). Half of the valence offsets were within 0.38 eV, but 19 missed by over 1 eV, and the worst by 3.9 eV. Sorted afterwards, those with a face that is said to be made neutral by a partly filled plane, or with a warning of a field, did no better than predicting no change, and those with a gap of over 6 eV were about 1.2 eV off. The work and the dipole are unchecked. About a fifth of the library was added after this comparison: most of its magnets, ordered alloys and semimetals, every crystal of over 24 atoms, and those with Pr, Nd or a noble gas.", "properties": {"valence offset": {"bar": "missed, with a mean error in a change of 0.92 eV, against a bar of 0.35 and 1.76 for predicting no change", "least_change_taken_as_resolved": "0.95 eV"}, "conduction offset": {"bar": "missed, with a mean error in a change of 0.70 eV, against a bar of 0.35 and 1.42 for predicting no change", "least_change_taken_as_resolved": "0.95 eV"}}}, "known_limit": "Our DFT code often warns that a k-mesh, which is shifted off Γ, lacks the crystal's symmetry. For 107 bulk crystals with that warning, the HSE06 gaps were within 0.1 eV of VASP's. Its effect on the slabs is untested.", "warnings": ["Nothing tests how far the two crystals would react in time, or whether this interface could be grown. Other faces, endings or oxygen contents can give very different values."], "caution": "Some of these results are doubtful; see the notes after them.", "substrate": {"formula": "MgAl2Se4", "space_group": "R-3m", "lattice_lengths_A": [3.874, 3.874, 38.571], "face": "(0001)", "cells_in_the_ending": 1, "outer_planes_before_relaxing": "Se, Al at 1.1 Å", "on_the_relaxed_bare_face": "each element's outermost atom lies at a depth of 0.0 Å for Se, 1.1 Å for Al and 4.8 Å for Mg", "hse06_gap_eV": 1.96, "r2scan_rvv10_gap_without_spin_orbit_coupling_eV": 1.75, "spin_orbit_coupling_included": true, "bare_ionisation_energy_eV": 5.38, "bare_electron_affinity_eV": 3.42}, "film": {"formula": "BaTiO3", "space_group": "P4mm", "lattice_lengths_A": [3.976, 3.976, 4.038], "face": "(100)", "cells_in_the_ending": 1, "outer_planes_before_relaxing": "TiO₂, BaO at 2.0 Å", "on_the_relaxed_bare_face": "each element's outermost atom lies at a depth of 0.0 Å for O, 0.1 Å for Ti and 2.0 Å for Ba", "note": "The lattice lengths are the unstrained crystal's, and the bare levels the strained film's.", "hse06_gap_eV": 3.28, "r2scan_rvv10_gap_without_spin_orbit_coupling_eV": 2.21, "spin_orbit_coupling_included": true, "bare_ionisation_energy_eV": 7.46, "bare_electron_affinity_eV": 4.18}, "fit": "5 cells of BaTiO₃(100) on 6 of MgAl₂Se₄(0001), with [010] along [1-210], in 78.0 Å² and 209 atoms; the film is strained by −0.3% and −2.6% in the plane and +1.4% along its normal", "values": {"valence_offset_eV": -1.77, "conduction_offset_eV": -0.45, "work_of_separation_J_per_m2": 0.31, "shortest_distance_across_A": 3.13, "interface_dipole_eV": 0.31, "alignment": "staggered (type II), with the lower conduction edge in BaTiO₃ and the higher valence edge in MgAl₂Se₄"}, "standard_errors": {}, "definitions": {"valence_offset_eV": "The film's valence edge less the substrate's.", "conduction_offset_eV": "The film's conduction edge less the substrate's.", "work_of_separation_J_per_m2": "The energy to part the interface into two relaxed slabs, with the film still strained.", "shortest_distance_across_A": "The shortest distance between an atom of the substrate and one of the film.", "interface_dipole_eV": "How far joining raises the film's levels against the substrate's, from where a common vacuum level puts them."}, "search": ["the learned potential PET-MAD, with D3's dispersion, relaxed 32 placings of 2 pairs of endings, and has a work of separation of 0.36 J/m² for this one", "MgAl₂Se₄ ends, before relaxing and in one cell of its face, in Se, Al at 1.1 Å", "BaTiO₃ ends, before relaxing and in one cell of its face, in TiO₂, BaO at 2.0 Å"], "other_endings": ["in the same DFT with BaTiO₃ ending in BaO, TiO₂ at 2.0 Å, which ranks 0.03 J/m² behind: valence offset +1.09 eV, conduction offset +2.42 eV, dipole −0.50 eV and work of separation 0.28 J/m², with a bare ionisation energy of 3.79 eV for BaTiO₃ and O–Se nearest across (its joined cell's furthest atom, of Ba, moved 0.11 Å; less sure, for a field in a slab)"], "bonding": "shortest distance across 3.13 Å (Ti–Se, the film's atom first); contacts within 1.17 times their covalent radii and 0.7 Å of both atoms' shortest: Ti–Se 1.3 per nm² at 3.13 Å", "structure": {"cell_A": [[3.874, 0.0, 0.0], [0.0, 20.131, 0.0], [0.0, 0.0, 57.6]], "symbols": "Se Al Se Mg Se Al Se Se Al Se Mg Se Al Se Se Al Se Mg Se Al Se Se Al Se Mg Se Al Se Se Al Se Mg Se Al Se Se Al Se Mg Se Al Se Se Al Se Mg Se Al Se Se Al Se Mg Se Al Se Se Al Se Mg Se Al Se Se Al Se Mg Se Al Se Se Al Se Mg Se Al Se Se Al Se Mg Se Al Se Ba O Ti O O Ba O Ti O O Ba O Ti O O Ba O Ti O O Ba O Ti O O Ba O Ti O O Ba O Ti O O Ba O Ti O O Ba O Ti O O Ba O Ti O O Ba O Ti O O Ba O Ti O O Ba O Ti O O Ba O Ti O O Ba O Ti O O Ba O Ti O O Ba O Ti O O Ba O Ti O O Ba O Ti O O Ba O Ti O O Ba O Ti O O Ba O Ti O O Ba O Ti O O Ba O Ti O O Ba O Ti O O", "substrate_atoms": 84, "positions_from_the_learned_potential_A": [[1.94, 1.1, 7.05], [0.0, 2.22, 8.11], [0.0, 2.24, 10.39], [1.94, 1.12, 11.83], [1.94, 3.36, 13.26], [3.87, 0.0, 15.54], [1.94, 1.12, 16.6], [1.94, 3.36, 19.91], [1.94, 1.12, 20.97], [1.94, 1.12, 23.25], [0.0, 0.0, 24.68], [3.87, 2.24, 26.09], [3.86, 2.25, 28.38], [3.87, 0.02, 29.41], [0.0, 4.46, 7.05], [1.94, 5.58, 8.11], [1.94, 5.59, 10.39], [3.87, 4.47, 11.83], [3.87, 6.71, 13.26], [1.94, 3.36, 15.54], [0.0, 4.47, 16.6], [3.87, 6.71, 19.91], [3.87, 4.47, 20.97], [0.0, 4.47, 23.25], [1.94, 3.36, 24.68], [1.93, 5.59, 26.11], [1.92, 5.54, 28.4], [1.92, 3.34, 29.45], [1.94, 7.81, 7.05], [0.0, 8.93, 8.11], [0.0, 8.95, 10.39], [1.94, 7.83, 11.83], [1.94, 10.07, 13.26], [3.87, 6.71, 15.54], [1.94, 7.83, 16.6], [1.94, 10.07, 19.91], [1.94, 7.83, 20.97], [1.94, 7.83, 23.25], [0.0, 6.71, 24.68], [0.01, 8.94, 26.12], [0.03, 8.91, 28.4], [3.85, 6.65, 29.45], [0.0, 11.17, 7.05], [1.94, 12.29, 8.11], [1.94, 12.3, 10.39], [3.87, 11.18, 11.83], [3.87, 13.42, 13.26], [1.94, 10.07, 15.54], [0.0, 11.18, 16.6], [3.87, 13.42, 19.91], [3.87, 11.18, 20.97], [0.0, 11.18, 23.25], [1.94, 10.07, 24.68], [1.93, 12.3, 26.14], [1.93, 12.3, 28.43], [1.98, 10.04, 29.43], [1.94, 14.52, 7.05], [0.0, 15.64, 8.11], [0.0, 15.66, 10.39], [1.94, 14.54, 11.83], [1.94, 16.78, 13.26], [3.87, 13.42, 15.54], [1.94, 14.54, 16.6], [1.94, 16.78, 19.91], [1.94, 14.54, 20.97], [1.94, 14.54, 23.25], [0.0, 13.42, 24.68], [0.0, 15.65, 26.11], [3.87, 15.69, 28.4], [3.84, 13.45, 29.47], [0.0, 17.88, 7.05], [1.94, 19.0, 8.11], [1.94, 19.01, 10.39], [3.87, 17.89, 11.83], [3.87, 20.13, 13.26], [1.94, 16.78, 15.54], [0.0, 17.89, 16.6], [3.87, 20.13, 19.91], [3.87, 17.89, 20.97], [0.0, 17.89, 23.25], [1.94, 16.78, 24.68], [1.94, 19.01, 26.1], [1.94, 19.02, 28.39], [1.94, 16.79, 29.44], [1.54, 19.85, 50.53], [3.48, 17.89, 50.55], [3.48, 17.8, 48.64], [3.48, 15.9, 48.64], [1.54, 17.9, 48.61], [1.54, 19.85, 46.57], [3.48, 17.89, 46.57], [3.48, 17.77, 44.58], [3.48, 15.94, 44.58], [1.54, 17.93, 44.58], [1.54, 19.85, 42.56], [3.48, 17.89, 42.56], [3.48, 17.77, 40.55], [3.48, 15.94, 40.55], [1.54, 17.93, 40.55], [1.54, 19.85, 38.53], [3.48, 17.89, 38.53], [3.48, 17.76, 36.55], [3.48, 15.93, 36.53], [1.55, 17.92, 36.54], [1.54, 19.85, 34.48], [3.48, 17.88, 34.54], [3.48, 17.78, 32.65], [3.5, 16.0, 32.5], [1.55, 17.98, 32.5], [1.54, 15.82, 50.53], [3.48, 13.86, 50.55], [3.48, 13.78, 48.64], [3.48, 11.87, 48.64], [1.54, 13.88, 48.61], [1.54, 15.83, 46.57], [3.48, 13.86, 46.57], [3.48, 13.74, 44.58], [3.48, 11.92, 44.58], [1.54, 13.9, 44.58], [1.54, 15.82, 42.56], [3.48, 13.86, 42.56], [3.48, 13.74, 40.55], [3.48, 11.92, 40.55], [1.54, 13.9, 40.55], [1.54, 15.82, 38.53], [3.48, 13.86, 38.53], [3.47, 13.75, 36.55], [3.48, 11.93, 36.54], [1.55, 13.91, 36.52], [1.55, 15.81, 34.43], [3.49, 13.86, 34.49], [3.46, 13.72, 32.58], [3.49, 11.93, 32.52], [1.58, 13.92, 32.44], [1.54, 11.8, 50.53], [3.48, 9.84, 50.55], [3.48, 9.75, 48.64], [3.48, 7.85, 48.64], [1.54, 9.85, 48.61], [1.54, 11.8, 46.57], [3.48, 9.84, 46.57], [3.48, 9.72, 44.58], [3.48, 7.89, 44.58], [1.54, 9.88, 44.58], [1.54, 11.8, 42.56], [3.48, 9.84, 42.56], [3.48, 9.72, 40.55], [3.48, 7.89, 40.55], [1.54, 9.88, 40.55], [1.54, 11.8, 38.53], [3.48, 9.84, 38.53], [3.47, 9.71, 36.55], [3.48, 7.88, 36.53], [1.54, 9.88, 36.54], [1.53, 11.82, 34.47], [3.47, 9.85, 34.56], [3.45, 9.75, 32.66], [3.48, 7.97, 32.53], [1.54, 9.92, 32.58], [1.54, 7.77, 50.53], [3.48, 5.81, 50.55], [3.48, 5.73, 48.64], [3.48, 3.82, 48.64], [1.54, 5.82, 48.61], [1.54, 7.77, 46.57], [3.48, 5.81, 46.57], [3.48, 5.69, 44.58], [3.48, 3.86, 44.58], [1.54, 5.85, 44.58], [1.54, 7.77, 42.56], [3.48, 5.81, 42.56], [3.48, 5.69, 40.55], [3.48, 3.86, 40.55], [1.54, 5.85, 40.55], [1.54, 7.77, 38.53], [3.48, 5.81, 38.53], [3.47, 5.7, 36.54], [3.48, 3.86, 36.53], [1.55, 5.85, 36.52], [1.54, 7.78, 34.45], [3.49, 5.82, 34.5], [3.47, 5.71, 32.58], [3.5, 3.93, 32.49], [1.58, 5.9, 32.44], [1.54, 3.75, 50.53], [3.48, 1.78, 50.55], [3.48, 1.7, 48.64], [3.48, 19.93, 48.64], [1.54, 1.8, 48.61], [1.54, 3.75, 46.57], [3.48, 1.78, 46.57], [3.48, 1.66, 44.58], [3.48, 19.97, 44.58], [1.54, 1.83, 44.58], [1.54, 3.75, 42.56], [3.48, 1.79, 42.56], [3.48, 1.66, 40.55], [3.48, 19.97, 40.55], [1.54, 1.83, 40.55], [1.54, 3.75, 38.53], [3.48, 1.79, 38.53], [3.47, 1.68, 36.56], [3.48, 19.98, 36.53], [1.55, 1.83, 36.53], [1.55, 3.77, 34.43], [3.48, 1.81, 34.52], [3.48, 1.64, 32.64], [3.48, 20.0, 32.6], [1.55, 1.84, 32.46]], "relaxed_positions_A": [[1.94, 1.1, 7.05], [0.0, 2.22, 8.11], [0.0, 2.24, 10.39], [1.94, 1.12, 11.83], [1.94, 3.36, 13.26], [3.87, 0.0, 15.54], [1.94, 1.12, 16.6], [1.94, 3.36, 19.91], [1.94, 1.12, 20.97], [1.94, 1.12, 23.25], [0.0, 0.0, 24.68], [3.87, 2.24, 26.1], [3.86, 2.25, 28.38], [3.87, 0.02, 29.42], [0.0, 4.46, 7.05], [1.94, 5.58, 8.11], [1.94, 5.59, 10.39], [3.87, 4.47, 11.83], [3.87, 6.71, 13.26], [1.94, 3.36, 15.54], [0.0, 4.47, 16.6], [3.87, 6.71, 19.91], [3.87, 4.47, 20.97], [0.0, 4.47, 23.25], [1.94, 3.36, 24.68], [1.93, 5.59, 26.12], [1.92, 5.54, 28.4], [1.92, 3.33, 29.46], [1.94, 7.81, 7.05], [0.0, 8.93, 8.11], [0.0, 8.95, 10.39], [1.94, 7.83, 11.83], [1.94, 10.07, 13.26], [3.87, 6.71, 15.54], [1.94, 7.83, 16.6], [1.94, 10.07, 19.91], [1.94, 7.83, 20.97], [1.94, 7.83, 23.25], [0.0, 6.71, 24.68], [0.01, 8.94, 26.13], [0.02, 8.91, 28.41], [3.85, 6.66, 29.47], [0.0, 11.17, 7.05], [1.94, 12.29, 8.11], [1.94, 12.3, 10.39], [3.87, 11.18, 11.83], [3.87, 13.42, 13.26], [1.94, 10.07, 15.54], [0.0, 11.18, 16.6], [3.87, 13.42, 19.91], [3.87, 11.18, 20.97], [0.0, 11.18, 23.25], [1.94, 10.07, 24.68], [1.93, 12.3, 26.15], [1.93, 12.3, 28.44], [1.97, 10.05, 29.45], [1.94, 14.52, 7.05], [0.0, 15.64, 8.11], [0.0, 15.66, 10.39], [1.94, 14.54, 11.83], [1.94, 16.78, 13.26], [3.87, 13.42, 15.54], [1.94, 14.54, 16.6], [1.94, 16.78, 19.91], [1.94, 14.54, 20.97], [1.94, 14.54, 23.25], [0.0, 13.42, 24.68], [0.0, 15.65, 26.11], [3.87, 15.7, 28.4], [3.85, 13.46, 29.48], [0.0, 17.88, 7.05], [1.94, 19.0, 8.11], [1.94, 19.01, 10.39], [3.87, 17.89, 11.83], [3.87, 20.13, 13.26], [1.94, 16.78, 15.54], [0.0, 17.89, 16.6], [3.87, 20.13, 19.91], [3.87, 17.89, 20.97], [0.0, 17.89, 23.25], [1.94, 16.78, 24.68], [1.94, 19.01, 26.1], [1.94, 19.03, 28.39], [1.94, 16.8, 29.45], [1.55, 19.85, 50.53], [3.48, 17.89, 50.56], [3.48, 17.81, 48.65], [3.48, 15.9, 48.64], [1.54, 17.9, 48.62], [1.54, 19.86, 46.57], [3.48, 17.89, 46.58], [3.48, 17.77, 44.59], [3.48, 15.95, 44.59], [1.54, 17.93, 44.59], [1.54, 19.85, 42.57], [3.48, 17.89, 42.57], [3.48, 17.77, 40.56], [3.48, 15.95, 40.56], [1.54, 17.93, 40.56], [1.54, 19.85, 38.54], [3.48, 17.89, 38.54], [3.49, 17.76, 36.55], [3.48, 15.93, 36.54], [1.54, 17.92, 36.54], [1.54, 19.86, 34.48], [3.48, 17.88, 34.54], [3.49, 17.78, 32.65], [3.5, 16.0, 32.51], [1.53, 17.99, 32.52], [1.55, 15.83, 50.53], [3.48, 13.86, 50.56], [3.48, 13.78, 48.65], [3.48, 11.88, 48.64], [1.54, 13.88, 48.62], [1.54, 15.83, 46.57], [3.48, 13.86, 46.58], [3.48, 13.75, 44.59], [3.48, 11.92, 44.59], [1.54, 13.91, 44.59], [1.54, 15.83, 42.57], [3.48, 13.87, 42.57], [3.48, 13.75, 40.56], [3.48, 11.92, 40.56], [1.54, 13.91, 40.56], [1.54, 15.83, 38.54], [3.48, 13.87, 38.54], [3.49, 13.75, 36.55], [3.48, 11.92, 36.54], [1.54, 13.9, 36.53], [1.55, 15.81, 34.43], [3.49, 13.87, 34.5], [3.46, 13.72, 32.58], [3.48, 11.94, 32.52], [1.58, 13.92, 32.46], [1.55, 11.8, 50.53], [3.48, 9.84, 50.56], [3.48, 9.75, 48.65], [3.48, 7.85, 48.64], [1.54, 9.85, 48.62], [1.54, 11.8, 46.57], [3.48, 9.84, 46.58], [3.48, 9.72, 44.59], [3.48, 7.89, 44.59], [1.54, 9.88, 44.59], [1.54, 11.8, 42.57], [3.48, 9.84, 42.57], [3.48, 9.72, 40.56], [3.48, 7.89, 40.56], [1.54, 9.88, 40.56], [1.54, 11.8, 38.54], [3.48, 9.84, 38.54], [3.48, 9.72, 36.56], [3.48, 7.88, 36.54], [1.54, 9.87, 36.55], [1.54, 11.82, 34.47], [3.47, 9.85, 34.56], [3.48, 9.75, 32.67], [3.48, 7.97, 32.54], [1.52, 9.92, 32.6], [1.55, 7.78, 50.53], [3.48, 5.81, 50.56], [3.48, 5.73, 48.65], [3.48, 3.82, 48.64], [1.54, 5.83, 48.62], [1.54, 7.78, 46.57], [3.48, 5.81, 46.58], [3.48, 5.69, 44.59], [3.48, 3.87, 44.59], [1.54, 5.85, 44.59], [1.54, 7.77, 42.57], [3.48, 5.81, 42.57], [3.48, 5.69, 40.56], [3.48, 3.87, 40.56], [1.54, 5.85, 40.56], [1.54, 7.77, 38.54], [3.48, 5.81, 38.54], [3.48, 5.7, 36.54], [3.48, 3.86, 36.53], [1.54, 5.84, 36.53], [1.54, 7.78, 34.45], [3.49, 5.82, 34.5], [3.47, 5.71, 32.59], [3.5, 3.93, 32.5], [1.57, 5.9, 32.46], [1.55, 3.75, 50.53], [3.48, 1.79, 50.56], [3.48, 1.7, 48.65], [3.48, 19.93, 48.64], [1.54, 1.8, 48.62], [1.54, 3.75, 46.57], [3.48, 1.79, 46.58], [3.48, 1.67, 44.59], [3.48, 19.97, 44.59], [1.54, 1.83, 44.59], [1.54, 3.75, 42.57], [3.48, 1.79, 42.57], [3.48, 1.67, 40.56], [3.48, 19.97, 40.56], [1.54, 1.83, 40.56], [1.54, 3.75, 38.54], [3.48, 1.79, 38.54], [3.48, 1.68, 36.56], [3.48, 19.97, 36.54], [1.54, 1.83, 36.54], [1.55, 3.77, 34.43], [3.48, 1.81, 34.52], [3.48, 1.65, 32.65], [3.47, 20.0, 32.61], [1.54, 1.84, 32.49]], "largest_force_eV_per_A": 0.068}, "notes_on_the_results": {"warnings": ["The slab of BaTiO₃ carries a field, by which its levels are put 0.15 eV higher at the interface than in its middle. The values are less sure for that.", "In the slab of BaTiO₃, the elements' potentials have shifted from the bulk's by amounts that differ by 0.27 eV, and their mean places its edges."]}, "run_times": ["structure search with the learned potential PET-MAD and D3 (209 atoms): 347 s on 16 vCPUs (AMD EPYC).", "r²SCAN+rVV10 potentials and edges of a bulk crystal in our DFT code, 2 runs (5 to 7 atoms): 7 to 10 s each on 16 vCPUs (AMD EPYC, Intel Xeon).", "HSE06 band edges of a bulk crystal in our DFT code, 2 runs (5 to 7 atoms): 10 to 14 s each on 16 vCPUs (AMD EPYC, Intel Xeon).", "r²SCAN+rVV10 relaxation of a slab in our DFT code, 5 runs (84 to 209 atoms): 122 to 2,202 s each on 16 vCPUs (AMD EPYC, Intel Xeon).", "r²SCAN+rVV10 single point of a slab in our DFT code (209 atoms): 846 s on 60 vCPUs (AMD EPYC).", "r²SCAN+rVV10 single point of a slab in our DFT code, 4 runs (84 to 209 atoms): 75 to 1,298 s each on 16 vCPUs (AMD EPYC, Intel Xeon).", "r²SCAN+rVV10 single point of a slab in our DFT code, with no result as it stopped with an error, 2 runs: 1,499 to 1,614 s each on 16 vCPUs (Intel Xeon)."]}